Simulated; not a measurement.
{"material": "P4/mmm TiAlN₂(001) [rock salt (100)] on Pca2₁ ZrO₂(110)", "family": "metals on semiconductors and insulators", "design": {"substrate": "ZrO2 Pca2_1", "film": "TiAlN2", "fit": 1}, "method": "One abrupt interface between two stoichiometric slabs in vacuum, at 0 K, with the film strained to the substrate. Indices are on the axes of each space group's standard setting. Each crystal was relaxed beforehand in r²SCAN+rVV10 in VASP. The learned potential PET-MAD ranked its faces and endings, and with D3 chose the arrangement, and but for magnetic metals and some other magnets set the film's thinning and inner displacements and each slab's far face, which DFT holds as they are. r²SCAN+rVV10 in our DFT code (PAW, 480 eV, dipole correction) relaxed up to 6 Å on each side of the interface, and the same atoms of each slab alone, for up to three pairs of endings. The values are those of the pair with the highest work of separation less the cost of its two cuts, which is the potential's less what the bare slabs gain in DFT. Band edges are those of the unstrained bulk crystals in HSE06, plus any spin–orbit shift from r²SCAN in VASP, lined up by the atoms' potentials in each slab's middle, and followed to the interface along any field there.", "check_against_measurements": {"summary": "The barriers were compared with published measurements on 249 pairs, whatever face was measured and with a pair's two barriers related by its measured gap, and were 0.45 eV off for electrons and 0.53 for holes (root mean square), with the largest misses on wide gaps. Their differences between two substrates under one metal beat predicting none, though for electrons only narrowly without the gaps of over 5 eV, but those between two metals on one substrate didn't: they were 0.44 eV off against 0.38, though 70% of those measured at 0.2 eV or more had the right sign. The works were compared with those of 62 pairs, mostly from liquid drops on ceramics or glass and then raised by 28% (the median by which the solid metals' calculated surface energies exceed their liquids' measured surface tensions), and were 0.76 J/m² too high on average, most of all on nitrides, SiC and diamond, and their differences were worse than predicting none (1.04 against 0.54 J/m²). The dipole is unchecked. Where two metals' barriers were calculated to differ by 0.65 eV or more, the measured difference was typically a third of that, so a ranking of metals is the calculation's, and may not hold in real contacts. The 25 electron barriers that were calculated at 0.6 eV or less, with 1.5 eV or more for holes, were 0.5 eV too low on average. About a fifth of the library was added after this comparison: most of its magnets, ordered alloys and semimetals, every crystal of over 24 atoms, and those with Pr, Nd or a noble gas. Eleven electron barriers with those metals, seven of them Cr's, were then 0.77 eV off, or 0.43 without Cr on BN, which was 2.2 eV too low. Three more were stopped unfinished.", "properties": {"electron barrier": {"bar": "missed, with an error in a change of substrate of 0.63 eV, against a bar of 0.40 and 1.31 for predicting no change", "least_change_taken_as_resolved": "0.65 eV"}, "hole barrier": {"bar": "missed, with an error in a change of substrate of 0.80 eV, against a bar of 0.40 and 1.71 for predicting no change", "least_change_taken_as_resolved": "0.8 eV"}}, "failed": {"a barrier's change between two metals on one substrate": "an error of 0.44 eV, against a bar of 0.40 and 0.38 for predicting no change", "work of separation": "an error in a change of 1.04 J/m², against a bar of 0.45 and 0.54 for predicting no change"}}, "known_limit": "Against measurements of liquid metals on crystals with a gap, this method's works of separation did worse than predicting no change. They are those of ideal, clean faces, and can be many times the measured ones, above all on diamond, SiC and nitrides.", "warnings": ["Under this face, TiAlN₂'s ordered cell has planes with unlike shares of Al and Ti, where a random alloy's are alike. So its bare levels and the values belong to this ordering and ending, and needn't be the alloy's.", "TiAlN₂ is a small ordered cell, which stands for a crystal whose mixed atoms are usually disordered.", "Nothing tests how far the two crystals would react in time, or whether this interface could be grown. Other faces, endings or oxygen contents can give very different values."], "substrate": {"formula": "ZrO2", "space_group": "Pca2_1", "lattice_lengths_A": [5.272, 5.064, 5.085], "face": "(110)", "cells_in_the_ending": 1, "outer_planes_before_relaxing": "ZrO₃, Zr at 0.4 Å, O at 0.9 Å, O at 1.3 Å", "on_the_relaxed_bare_face": "each element's outermost atom lies at a depth of 0.0 Å for O and 0.4 Å for Zr", "hse06_gap_eV": 5.5, "r2scan_rvv10_gap_without_spin_orbit_coupling_eV": 4.39, "spin_orbit_coupling_included": true, "bare_ionisation_energy_eV": 6.96, "bare_electron_affinity_eV": 1.46}, "film": {"formula": "TiAlN2", "space_group": "P4/mmm", "lattice_lengths_A": [2.923, 2.923, 4.207], "face": "(001)", "cells_in_the_ending": 1, "outer_planes_before_relaxing": "TiN, AlN at 2.1 Å", "on_the_relaxed_bare_face": "each element's outermost atom lies at a depth of 0.0 Å for N, 0.1 Å for Ti and 2.1 Å for Al", "note": "The lattice lengths are the unstrained crystal's, and the bare levels the strained film's.", "bare_work_function_eV": 1.65}, "fit": "9 cells of TiAlN₂(001) on 2 of ZrO₂(110), with [1-30] along [1-11], in 74.3 Å² and 228 atoms; the film is strained by +1.6% and −4.9% in the plane and +1.4% along its normal", "values": {"electron_barrier_eV": 1.16, "hole_barrier_eV": 4.34, "work_of_separation_J_per_m2": 2.02, "shortest_distance_across_A": 1.89, "interface_dipole_eV": -0.97}, "standard_errors": {}, "definitions": {"electron_barrier_eV": "The substrate's conduction edge less the Fermi level.", "hole_barrier_eV": "The Fermi level less the substrate's valence edge.", "work_of_separation_J_per_m2": "The energy to part the interface into two relaxed slabs, with the film still strained.", "shortest_distance_across_A": "The shortest distance between an atom of the substrate and one of the film.", "interface_dipole_eV": "How far joining raises the film's levels against the substrate's, from where a common vacuum level puts them."}, "search": ["the learned potential PET-MAD, with D3's dispersion, relaxed 64 placings of 4 pairs of endings, and has a work of separation of 1.86 J/m² for this one", "ZrO₂ ends, before relaxing and in one cell of its face, in ZrO₃, Zr at 0.4 Å, O at 0.9 Å, O at 1.3 Å", "TiAlN₂ ends, before relaxing and in one cell of its face, in TiN, AlN at 2.1 Å", "TiAlN₂'s indices are on its ordered cell's axes, and its (001) is the (100) face of its parent rock salt"], "other_endings": ["in the same DFT with TiAlN₂ ending in AlN, TiN at 2.1 Å, which ranks 0.14 J/m² behind: electron barrier 1.08 eV, hole barrier 4.42 eV, dipole −0.06 eV and work of separation 1.89 J/m², with a bare work function of 2.47 eV for TiAlN₂ and Al–O nearest across (its joined cell's furthest atom, of O, moved 1.46 Å; less sure, for a rearranged joined cell)", "in the same DFT with ZrO₂ ending in O, Zr₂O at 0.6 Å, O₂ at 0.9 Å, ZrO₃ at 2.4 Å and TiAlN₂ ending in AlN, TiN at 2.1 Å, which ranks 0.48 J/m² behind: electron barrier 0.73 eV, hole barrier 4.77 eV, dipole +0.19 eV and work of separation 1.70 J/m², with a bare ionisation energy of 7.05 eV for ZrO₂, a bare work function of 2.47 eV for TiAlN₂ and Al–O nearest across (its joined cell's furthest atom, of O, moved 1.13 Å)"], "bonding": "shortest distance across 1.89 Å (Ti–O, the film's atom first); contacts within 1.17 times their covalent radii and 0.7 Å of both atoms' shortest: Ti–O 9.4 per nm² at 1.89–2.39 Å, N–Zr 4.0 per nm² at 2.39–2.44 Å, Ti–Zr 4.0 per nm² at 2.92–3.01 Å", "structure": {"cell_A": [[5.085, 7.31, 0.0], [-5.085, 7.31, 0.0], [0.0, 0.0, 43.2]], "symbols": "O O O Zr Zr O O Zr Zr O O O O O O Zr Zr O O Zr Zr O O O O O O Zr Zr O O Zr Zr O O O O O O Zr Zr O O Zr Zr O O O O O O Zr Zr O O Zr Zr O O O O O O Zr Zr O O Zr Zr O O O O O O Zr Zr O O Zr Zr O O O O O O Zr Zr O O Zr Zr O O O O O O Zr Zr O O Zr Zr O O O O O O Zr Zr O O Zr Zr O O O Al N Ti N Al N Ti N Al N Ti N Al N Ti N Al N Ti N Al N Ti N Al N Ti N Al N Ti N Al N Ti N Al N Ti N Al N Ti N Al N Ti N Al N Ti N Al N Ti N Al N Ti N Al N Ti N Al N Ti N Al N Ti N Al N Ti N Al N Ti N Al N Ti N Al N Ti N Al N Ti N Al N Ti N Al N Ti N Al N Ti N Al N Ti N", "substrate_atoms": 120, "positions_from_the_learned_potential_A": [[1.22, 3.36, 6.83], [-1.64, 7.77, 6.86], [-1.23, 10.57, 7.03], [0.04, 4.95, 7.27], [-0.07, 1.58, 7.31], [0.86, 6.87, 7.37], [3.31, 5.37, 8.19], [-2.53, 10.69, 8.61], [2.57, 7.21, 8.62], [-3.81, 9.0, 8.94], [0.77, 4.56, 9.05], [-1.24, 8.93, 9.06], [1.26, 6.86, 10.43], [-1.82, 11.28, 10.48], [3.81, 6.76, 10.59], [0.03, 1.26, 10.74], [-0.02, 5.09, 10.89], [0.71, 3.1, 11.34], [-1.83, 8.9, 11.79], [2.55, 6.93, 12.31], [-2.53, 10.71, 12.43], [1.27, 5.25, 12.56], [-4.38, 8.01, 12.65], [-1.27, 12.42, 12.69], [1.27, 3.08, 14.1], [-1.83, 7.49, 14.14], [-1.27, 10.25, 14.23], [0.01, 4.8, 14.36], [0.01, 1.26, 14.48], [0.71, 6.6, 14.99], [3.25, 5.1, 15.45], [-2.53, 10.44, 15.96], [2.55, 6.9, 16.08], [-3.81, 8.76, 16.21], [0.71, 4.2, 16.3], [-1.27, 8.62, 16.34], [1.27, 6.58, 17.76], [-1.83, 11.0, 17.79], [3.81, 6.45, 17.88], [0.01, 0.99, 18.01], [0.01, 4.77, 18.13], [0.71, 2.8, 18.65], [-1.81, 8.6, 19.15], [2.53, 6.63, 19.56], [-2.54, 10.41, 19.68], [1.26, 4.97, 19.85], [-4.32, 7.73, 19.98], [-1.3, 12.15, 20.07], [1.28, 2.84, 21.39], [3.29, 7.19, 21.45], [-1.28, 10.01, 21.56], [0.0, 4.51, 21.65], [-0.02, 1.03, 21.74], [0.8, 6.23, 22.34], [3.27, 4.8, 23.25], [-2.62, 10.1, 23.19], [2.58, 6.78, 23.28], [-3.84, 8.38, 23.31], [0.61, 3.66, 23.65], [-1.5, 8.37, 23.64], [1.22, 10.67, 6.83], [3.44, 7.77, 6.86], [-1.23, 3.26, 7.03], [0.04, 12.26, 7.27], [-0.07, 8.89, 7.31], [-4.23, 6.87, 7.37], [-1.77, 5.37, 8.19], [2.55, 10.69, 8.61], [-2.52, 7.21, 8.62], [1.28, 9.0, 8.94], [0.77, 11.87, 9.05], [3.85, 8.93, 9.06], [-3.82, 6.86, 10.43], [-1.82, 3.97, 10.48], [-1.27, 6.76, 10.59], [0.03, 8.57, 10.74], [-0.02, 12.4, 10.89], [0.71, 10.41, 11.34], [3.25, 8.9, 11.79], [-2.53, 6.93, 12.31], [2.55, 10.71, 12.43], [1.27, 12.56, 12.56], [0.71, 8.01, 12.65], [-1.27, 5.11, 12.69], [1.27, 10.39, 14.1], [3.25, 7.49, 14.14], [-1.27, 2.94, 14.23], [0.01, 12.11, 14.36], [0.01, 8.57, 14.48], [-4.38, 6.6, 14.99], [-1.83, 5.1, 15.45], [2.55, 10.44, 15.96], [-2.53, 6.9, 16.08], [1.27, 8.76, 16.21], [0.71, 11.51, 16.3], [3.81, 8.62, 16.34], [-3.81, 6.58, 17.76], [-1.83, 3.69, 17.79], [-1.27, 6.45, 17.88], [0.01, 8.3, 18.01], [0.01, 12.08, 18.13], [0.71, 10.11, 18.65], [3.26, 8.59, 19.12], [-2.54, 6.61, 19.54], [2.55, 10.42, 19.65], [1.25, 12.26, 19.92], [0.73, 7.72, 20.01], [-1.28, 4.84, 19.99], [1.24, 10.08, 21.4], [-1.78, 7.1, 21.41], [-1.28, 2.69, 21.39], [-0.01, 11.76, 21.71], [-0.05, 8.23, 21.82], [0.57, 13.59, 22.31], [-1.71, 4.79, 22.87], [2.52, 10.14, 23.04], [-2.69, 6.6, 23.18], [1.21, 8.39, 23.44], [0.98, 11.28, 23.69], [3.73, 8.59, 23.65], [0.37, 1.36, 36.29], [-2.74, 8.26, 36.37], [-2.74, 8.26, 34.19], [0.37, 1.35, 34.19], [0.37, 1.35, 32.08], [-2.74, 8.26, 32.08], [-2.74, 8.27, 29.99], [0.37, 1.36, 30.0], [0.38, 1.39, 27.86], [-2.74, 8.25, 27.87], [-2.71, 8.27, 25.64], [0.4, 1.37, 25.94], [-2.46, 10.29, 36.29], [-0.48, 9.88, 36.37], [-0.48, 9.88, 34.19], [-2.45, 10.29, 34.19], [-2.45, 10.29, 32.08], [-0.48, 9.88, 32.08], [-0.48, 9.89, 29.98], [-2.46, 10.29, 29.99], [-2.49, 10.28, 27.84], [-0.51, 9.89, 27.89], [-0.45, 9.86, 25.84], [-2.45, 10.29, 25.62], [-0.2, 11.92, 36.29], [1.78, 11.51, 36.37], [1.78, 11.51, 34.19], [-0.19, 11.91, 34.19], [-0.19, 11.91, 32.08], [1.78, 11.51, 32.08], [1.79, 11.5, 29.98], [-0.19, 11.92, 29.99], [-0.19, 11.91, 27.9], [1.79, 11.54, 27.88], [1.7, 11.52, 25.68], [-0.21, 11.92, 25.98], [-3.02, 6.23, 36.29], [-1.05, 5.82, 36.37], [-1.04, 5.82, 34.19], [-3.02, 6.23, 34.19], [-3.02, 6.23, 32.08], [-1.04, 5.82, 32.08], [-1.04, 5.81, 29.98], [-3.02, 6.23, 29.99], [-3.02, 6.24, 27.96], [-1.08, 5.81, 27.88], [-1.02, 5.8, 25.87], [-3.01, 6.23, 25.43], [-0.76, 7.85, 36.29], [1.21, 7.45, 36.37], [1.22, 7.45, 34.19], [-0.76, 7.85, 34.19], [-0.76, 7.85, 32.08], [1.22, 7.45, 32.08], [1.22, 7.44, 29.98], [-0.76, 7.85, 29.99], [-0.78, 7.86, 27.92], [1.24, 7.43, 27.9], [1.16, 7.51, 25.86], [-0.76, 7.84, 26.01], [1.5, 9.48, 36.29], [3.47, 9.07, 36.37], [3.48, 9.07, 34.19], [1.5, 9.48, 34.19], [1.5, 9.48, 32.08], [3.48, 9.07, 32.08], [3.48, 9.07, 29.98], [1.5, 9.48, 29.98], [1.52, 9.5, 27.88], [3.48, 9.05, 27.89], [3.51, 9.01, 25.75], [1.52, 9.49, 25.92], [-1.33, 3.79, 36.29], [0.65, 3.38, 36.37], [0.65, 3.38, 34.19], [-1.32, 3.79, 34.19], [-1.32, 3.79, 32.08], [0.65, 3.39, 32.08], [0.65, 3.39, 29.98], [-1.32, 3.79, 29.99], [-1.33, 3.76, 27.83], [0.66, 3.4, 27.87], [0.6, 3.43, 25.55], [-1.37, 3.78, 25.81], [0.93, 5.42, 36.29], [2.91, 5.01, 36.37], [2.91, 5.01, 34.19], [0.94, 5.41, 34.19], [0.94, 5.42, 32.08], [2.91, 5.01, 32.08], [2.91, 5.0, 29.98], [0.94, 5.41, 29.99], [0.95, 5.38, 27.85], [2.9, 5.0, 27.87], [2.95, 4.97, 25.75], [0.93, 5.44, 25.84], [3.19, 7.04, 36.29], [0.08, 13.94, 36.37], [0.09, 13.94, 34.19], [3.2, 7.04, 34.19], [3.2, 7.04, 32.08], [0.09, 13.94, 32.08], [0.08, 13.95, 29.99], [3.2, 7.04, 29.99], [3.19, 7.03, 27.87], [0.1, 13.95, 27.88], [0.09, 13.95, 25.85], [3.18, 7.0, 25.73]], "relaxed_positions_A": [[1.22, 3.36, 6.83], [-1.64, 7.77, 6.86], [-1.23, 10.57, 7.03], [0.04, 4.95, 7.27], [-0.07, 1.58, 7.31], [0.86, 6.87, 7.37], [3.31, 5.37, 8.19], [-2.53, 10.69, 8.61], [2.57, 7.21, 8.62], [-3.81, 9.0, 8.94], [0.77, 4.56, 9.05], [-1.24, 8.93, 9.06], [1.26, 6.86, 10.43], [-1.82, 11.28, 10.48], [3.81, 6.76, 10.59], [0.03, 1.26, 10.74], [-0.02, 5.09, 10.89], [0.71, 3.1, 11.34], [-1.83, 8.9, 11.79], [2.55, 6.93, 12.31], [-2.53, 10.71, 12.43], [1.27, 5.25, 12.56], [-4.38, 8.01, 12.65], [-1.27, 12.42, 12.69], [1.27, 3.08, 14.1], [-1.83, 7.49, 14.14], [-1.27, 10.25, 14.23], [0.01, 4.8, 14.36], [0.01, 1.26, 14.48], [0.71, 6.6, 14.99], [3.25, 5.1, 15.45], [-2.53, 10.44, 15.96], [2.55, 6.9, 16.08], [-3.81, 8.76, 16.21], [0.71, 4.2, 16.3], [-1.27, 8.62, 16.34], [1.27, 6.58, 17.76], [-1.83, 11.0, 17.79], [3.81, 6.45, 17.88], [0.01, 0.99, 18.01], [0.01, 4.77, 18.13], [0.71, 2.8, 18.65], [-1.86, 8.58, 19.08], [2.52, 6.66, 19.61], [-2.51, 10.43, 19.69], [1.29, 4.95, 19.8], [-4.33, 7.69, 20.02], [-1.28, 12.19, 20.05], [1.32, 2.8, 21.34], [3.25, 7.4, 21.32], [-1.25, 9.96, 21.35], [0.07, 4.52, 21.66], [0.08, 1.05, 21.8], [0.93, 6.18, 22.29], [3.26, 4.69, 23.14], [-2.56, 10.08, 23.14], [2.91, 6.75, 23.26], [-3.44, 8.21, 23.32], [0.62, 3.49, 23.58], [-0.78, 9.26, 23.67], [1.22, 10.67, 6.83], [3.44, 7.77, 6.86], [-1.23, 3.26, 7.03], [0.04, 12.26, 7.27], [-0.07, 8.89, 7.31], [-4.23, 6.87, 7.37], [-1.77, 5.37, 8.19], [2.55, 10.69, 8.61], [-2.52, 7.21, 8.62], [1.28, 9.0, 8.94], [0.77, 11.87, 9.05], [3.85, 8.93, 9.06], [-3.82, 6.86, 10.43], [-1.82, 3.97, 10.48], [-1.27, 6.76, 10.59], [0.03, 8.57, 10.74], [-0.02, 12.4, 10.89], [0.71, 10.41, 11.34], [3.25, 8.9, 11.79], [-2.53, 6.93, 12.31], [2.55, 10.71, 12.43], [1.27, 12.56, 12.56], [0.71, 8.01, 12.65], [-1.27, 5.11, 12.69], [1.27, 10.39, 14.1], [3.25, 7.49, 14.14], [-1.27, 2.94, 14.23], [0.01, 12.11, 14.36], [0.01, 8.57, 14.48], [-4.38, 6.6, 14.99], [-1.83, 5.1, 15.45], [2.55, 10.44, 15.96], [-2.53, 6.9, 16.08], [1.27, 8.76, 16.21], [0.71, 11.51, 16.3], [3.81, 8.62, 16.34], [-3.81, 6.58, 17.76], [-1.83, 3.69, 17.79], [-1.27, 6.45, 17.88], [0.01, 8.3, 18.01], [0.01, 12.08, 18.13], [0.71, 10.11, 18.65], [3.21, 8.62, 18.99], [-2.49, 6.64, 19.64], [2.56, 10.42, 19.68], [1.26, 12.27, 19.93], [0.65, 7.71, 19.98], [-1.26, 4.84, 19.99], [1.28, 10.03, 21.41], [-1.8, 7.04, 21.58], [-1.21, 2.67, 21.33], [-0.06, 11.7, 21.71], [0.02, 8.14, 21.92], [0.09, 13.65, 22.56], [-1.53, 4.7, 22.94], [2.61, 10.1, 22.98], [-2.95, 6.14, 23.26], [1.43, 8.25, 23.44], [1.15, 11.45, 23.59], [3.91, 8.64, 23.6], [0.23, 1.21, 36.22], [-2.88, 8.11, 36.3], [-2.87, 8.11, 34.12], [0.23, 1.21, 34.12], [0.24, 1.21, 32.01], [-2.87, 8.11, 32.01], [-2.87, 8.13, 29.89], [0.24, 1.2, 29.9], [0.27, 1.23, 27.76], [-2.87, 8.11, 27.79], [-2.9, 8.06, 25.39], [0.27, 1.21, 25.83], [-2.59, 10.14, 36.22], [-0.62, 9.73, 36.3], [-0.61, 9.73, 34.12], [-2.59, 10.14, 34.12], [-2.59, 10.14, 32.01], [-0.61, 9.74, 32.01], [-0.62, 9.74, 29.88], [-2.59, 10.14, 29.93], [-2.6, 10.13, 27.63], [-0.64, 9.74, 27.79], [-0.58, 9.67, 25.53], [-2.59, 10.12, 25.57], [-0.33, 11.77, 36.22], [1.64, 11.36, 36.3], [1.65, 11.36, 34.12], [-0.33, 11.76, 34.12], [-0.33, 11.77, 32.01], [1.65, 11.36, 32.01], [1.65, 11.36, 29.88], [-0.33, 11.77, 29.9], [-0.35, 11.73, 27.76], [1.66, 11.36, 27.79], [1.6, 11.37, 25.61], [-0.35, 11.74, 25.82], [-3.16, 6.08, 36.22], [-1.18, 5.67, 36.3], [-1.18, 5.67, 34.12], [-3.16, 6.08, 34.12], [-3.16, 6.08, 32.01], [-1.18, 5.67, 32.01], [-1.18, 5.66, 29.88], [-3.15, 6.09, 29.91], [-3.15, 6.09, 27.74], [-1.19, 5.66, 27.77], [-1.16, 5.66, 25.63], [-3.18, 6.06, 25.67], [-0.9, 7.71, 36.22], [1.08, 7.3, 36.3], [1.08, 7.3, 34.12], [-0.9, 7.7, 34.12], [-0.9, 7.7, 32.01], [1.08, 7.3, 32.01], [1.08, 7.29, 29.88], [-0.89, 7.7, 29.9], [-0.9, 7.72, 27.74], [1.1, 7.29, 27.77], [1.09, 7.34, 25.48], [-0.9, 7.69, 25.82], [1.36, 9.33, 36.22], [3.34, 8.92, 36.3], [3.34, 8.92, 34.12], [1.36, 9.33, 34.12], [1.37, 9.33, 32.01], [3.34, 8.92, 32.01], [3.35, 8.94, 29.88], [1.36, 9.32, 29.9], [1.36, 9.32, 27.75], [3.35, 8.92, 27.79], [3.39, 8.87, 25.65], [1.37, 9.34, 25.8], [-1.46, 3.65, 36.22], [0.51, 3.24, 36.3], [0.52, 3.24, 34.12], [-1.46, 3.64, 34.12], [-1.46, 3.64, 32.01], [0.52, 3.24, 32.01], [0.53, 3.25, 29.88], [-1.45, 3.64, 29.91], [-1.45, 3.64, 27.72], [0.53, 3.25, 27.77], [0.48, 3.29, 25.46], [-1.46, 3.64, 25.69], [0.8, 5.27, 36.22], [2.77, 4.86, 36.3], [2.78, 4.86, 34.12], [0.8, 5.27, 34.12], [0.8, 5.27, 32.01], [2.78, 4.86, 32.01], [2.77, 4.84, 29.88], [0.8, 5.28, 29.91], [0.81, 5.27, 27.7], [2.77, 4.86, 27.76], [2.83, 4.87, 25.49], [0.8, 5.29, 25.72], [3.06, 6.89, 36.22], [-0.05, 13.8, 36.3], [-0.05, 13.8, 34.12], [3.06, 6.89, 34.12], [3.06, 6.89, 32.01], [-0.05, 13.8, 32.01], [-0.05, 13.79, 29.89], [3.06, 6.89, 29.91], [3.04, 6.88, 27.74], [-0.06, 13.79, 27.8], [-0.05, 13.79, 25.74], [3.06, 6.89, 25.64]], "largest_force_eV_per_A": 0.064}, "run_times": ["structure search with the learned potential PET-MAD and D3 (228 atoms): 634 s on 16 vCPUs (Intel Xeon).", "r²SCAN+rVV10 potentials and edges of a bulk crystal in our DFT code (12 atoms): 8 s on 16 vCPUs (Intel Xeon).", "HSE06 band edges of a bulk crystal in our DFT code (12 atoms): 8 s on 16 vCPUs (AMD EPYC).", "r²SCAN+rVV10 relaxation of a slab in our DFT code, 8 runs (108 to 228 atoms): 40 to 1,675 s each on 16 vCPUs (AMD EPYC).", "r²SCAN+rVV10 single point of a slab in our DFT code, 7 runs (108 to 228 atoms): 34 to 466 s each on 16 vCPUs (AMD EPYC, Intel Xeon)."]}